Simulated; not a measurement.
{"material": "R-3m NaInS₂(10-14) on Fm-3m CaO(100)", "family": "junctions of semiconductors and insulators", "design": {"substrate": "CaO", "film": "NaInS2", "fit": 1}, "method": "One abrupt interface between two stoichiometric slabs in vacuum, at 0 K, with the film strained to the substrate. Indices are on the axes of each space group's standard setting. Each crystal was relaxed beforehand in r²SCAN+rVV10 in VASP. The learned potential PET-MAD ranked its faces and endings, and with D3 chose the arrangement, and but for magnetic metals and some other magnets set the film's thinning and inner displacements and each slab's far face, which DFT holds as they are. r²SCAN+rVV10 in our DFT code (PAW, 480 eV, dipole correction) relaxed up to 6 Å on each side of the interface, and the same atoms of each slab alone, for up to three pairs of endings. The values are those of the pair with the highest work of separation less the cost of its two cuts, which is the potential's less what the bare slabs gain in DFT. Band edges are those of the unstrained bulk crystals in HSE06, plus any spin–orbit shift from r²SCAN in VASP, lined up by the atoms' potentials in each slab's middle, and followed to the interface along any field there.", "check_against_measurements": {"summary": "The valence offsets were compared with published measurements on 103 pairs, whatever face was measured, and the conduction offsets on 40, many of them derived from measured gaps. They were 0.91 and 0.93 eV off (root mean square). Half of the valence offsets were within 0.38 eV, but 19 missed by over 1 eV, and the worst by 3.9 eV. Sorted afterwards, those with a face that is said to be made neutral by a partly filled plane, or with a warning of a field, did no better than predicting no change, and those with a gap of over 6 eV were about 1.2 eV off. The work and the dipole are unchecked. About a fifth of the library was added after this comparison: most of its magnets, ordered alloys and semimetals, every crystal of over 24 atoms, and those with Pr, Nd or a noble gas.", "properties": {"valence offset": {"bar": "missed, with a mean error in a change of 0.92 eV, against a bar of 0.35 and 1.76 for predicting no change", "least_change_taken_as_resolved": "0.95 eV"}, "conduction offset": {"bar": "missed, with a mean error in a change of 0.70 eV, against a bar of 0.35 and 1.42 for predicting no change", "least_change_taken_as_resolved": "0.95 eV"}}}, "known_limit": "Our DFT code often warns that a k-mesh, which is shifted off Γ, lacks the crystal's symmetry. For 107 bulk crystals with that warning, the HSE06 gaps were within 0.1 eV of VASP's. Its effect on the slabs is untested.", "warnings": ["Nothing tests how far the two crystals would react in time, or whether this interface could be grown. Other faces, endings or oxygen contents can give very different values."], "substrate": {"formula": "CaO", "space_group": "Fm-3m", "lattice_lengths_A": [4.793, 4.793, 4.793], "face": "(100)", "cells_in_the_ending": 1, "outer_planes_before_relaxing": "CaO, CaO at 2.4 Å", "on_the_relaxed_bare_face": "each element's outermost atom lies at a depth of 0.0 Å for Ca and 0.0 Å for O", "hse06_gap_eV": 5.31, "r2scan_rvv10_gap_without_spin_orbit_coupling_eV": 4.16, "spin_orbit_coupling_included": false, "bare_ionisation_energy_eV": 5.2, "bare_electron_affinity_eV": -0.12}, "film": {"formula": "NaInS2", "space_group": "R-3m", "lattice_lengths_A": [3.808, 3.808, 19.697], "face": "(10-14)", "cells_in_the_ending": 1, "outer_planes_before_relaxing": "NaInS₂, NaInS₂ at 2.8 Å", "on_the_relaxed_bare_face": "each element's outermost atom lies at a depth of 0.0 Å for S, 0.2 Å for Na and 0.5 Å for In", "note": "The lattice lengths are the unstrained crystal's, and the bare levels the strained film's.", "hse06_gap_eV": 2.8, "r2scan_rvv10_gap_without_spin_orbit_coupling_eV": 2.29, "spin_orbit_coupling_included": true, "bare_ionisation_energy_eV": 6.09, "bare_electron_affinity_eV": 3.29}, "fit": "2 cells of NaInS₂(10-14) on 5 of CaO(100), with [20-2-1] along [01-3], in 57.4 Å² and 136 atoms; the film is strained by −0.5% and −4.1% in the plane and +1.6% along its normal", "values": {"valence_offset_eV": 0.38, "conduction_offset_eV": -2.13, "work_of_separation_J_per_m2": 0.5, "shortest_distance_across_A": 2.2, "interface_dipole_eV": 1.28, "alignment": "straddling (type I), with the lower conduction edge in NaInS₂ and the higher valence edge in NaInS₂"}, "standard_errors": {}, "definitions": {"valence_offset_eV": "The film's valence edge less the substrate's.", "conduction_offset_eV": "The film's conduction edge less the substrate's.", "work_of_separation_J_per_m2": "The energy to part the interface into two relaxed slabs, with the film still strained.", "shortest_distance_across_A": "The shortest distance between an atom of the substrate and one of the film.", "interface_dipole_eV": "How far joining raises the film's levels against the substrate's, from where a common vacuum level puts them."}, "search": ["the learned potential PET-MAD, with D3's dispersion, relaxed 32 placings, and has a work of separation of 0.60 J/m² for this one", "CaO ends, before relaxing and in one cell of its face, in CaO, CaO at 2.4 Å", "NaInS₂ ends, before relaxing and in one cell of its face, in NaInS₂, NaInS₂ at 2.8 Å"], "other_endings": [], "bonding": "shortest distance across 2.20 Å (In–O, the film's atom first); contacts within 1.17 times their covalent radii and 0.7 Å of both atoms' shortest: In–O 1.7 per nm² at 2.20 Å, S–Ca 5.2 per nm² at 2.98–3.16 Å, Na–Ca 5.2 per nm² at 3.36–3.66 Å, In–Ca 1.7 per nm² at 3.69 Å", "structure": {"cell_A": [[3.389, 6.778, 0.0], [-6.778, 3.389, 0.0], [0.0, 0.0, 50.4]], "symbols": "Ca O Ca O Ca O Ca O Ca O Ca O Ca O Ca O Ca O Ca O Ca O Ca O Ca O Ca O Ca O Ca O Ca O Ca O Ca O Ca O Ca O Ca O Ca O Ca O Ca O Ca O Ca O Ca O Ca O Ca O Ca O Ca O Ca O Ca O Ca O Ca O Ca O Ca O Ca O Ca O S Na In S S Na In S S Na In S S Na In S S Na In S S Na In S S Na In S S Na In S S Na In S S Na In S S Na In S S Na In S S Na In S S Na In S", "substrate_atoms": 80, "positions_from_the_learned_potential_A": [[-1.69, 5.08, 6.84], [-3.39, 3.39, 6.87], [-3.39, 3.39, 9.21], [-1.7, 5.08, 9.22], [-1.69, 5.08, 11.6], [-3.39, 3.39, 11.6], [-3.39, 3.39, 14.0], [-1.69, 5.08, 14.0], [-1.69, 5.08, 16.39], [-3.39, 3.39, 16.39], [-3.39, 3.39, 18.79], [-1.69, 5.08, 18.79], [-1.68, 5.08, 21.18], [-3.35, 3.37, 21.17], [-3.41, 3.47, 23.6], [-1.64, 5.11, 23.43], [-1.69, 8.47, 6.84], [-3.39, 6.78, 6.87], [-3.39, 6.78, 9.21], [-1.7, 8.47, 9.22], [-1.69, 8.47, 11.6], [-3.39, 6.78, 11.6], [-3.39, 6.78, 14.0], [-1.69, 8.47, 14.0], [-1.69, 8.47, 16.39], [-3.39, 6.78, 16.39], [-3.39, 6.78, 18.79], [-1.69, 8.47, 18.79], [-1.69, 8.48, 21.18], [-3.39, 6.78, 21.15], [-3.39, 6.76, 23.51], [-1.72, 8.49, 23.44], [-5.08, 5.08, 6.84], [-3.39, 10.16, 6.87], [-3.39, 10.17, 9.21], [-5.08, 5.08, 9.22], [-5.08, 5.08, 11.6], [-6.78, 3.39, 11.6], [-6.78, 3.39, 14.0], [-5.08, 5.08, 14.0], [-5.08, 5.08, 16.39], [-6.78, 3.39, 16.39], [3.39, 6.78, 18.79], [-5.08, 5.08, 18.79], [-5.09, 5.07, 21.17], [-0.04, 0.02, 21.18], [-3.38, 10.1, 23.62], [-5.07, 5.06, 23.41], [1.7, 5.08, 6.84], [-0.0, 3.39, 6.87], [0.0, 3.39, 9.21], [1.69, 5.08, 9.22], [1.69, 5.08, 11.6], [0.0, 3.39, 11.6], [0.0, 3.39, 14.0], [1.69, 5.08, 14.0], [1.69, 5.08, 16.39], [0.0, 3.39, 16.39], [0.0, 3.39, 18.79], [1.69, 5.08, 18.79], [1.68, 5.09, 21.19], [-0.02, 3.36, 21.17], [0.08, 3.4, 23.63], [1.68, 5.08, 23.45], [-1.69, 1.69, 6.84], [-0.0, 6.78, 6.87], [0.0, 6.78, 9.21], [-1.7, 1.69, 9.22], [-1.69, 1.69, 11.6], [0.0, 6.78, 11.6], [0.0, 6.78, 14.0], [-1.69, 1.69, 14.0], [-1.69, 1.69, 16.39], [0.0, 6.78, 16.39], [0.0, 6.78, 18.79], [-1.69, 1.69, 18.79], [-1.69, 1.7, 21.18], [0.03, 6.82, 21.18], [-0.07, 6.78, 23.61], [-1.73, 1.71, 23.99], [1.2, 3.45, 43.56], [-4.8, 4.16, 43.38], [-3.16, 7.45, 43.09], [2.74, 6.54, 43.21], [-3.11, 7.54, 40.54], [1.07, 3.2, 40.6], [2.79, 6.63, 40.55], [-4.9, 3.97, 40.44], [2.78, 6.6, 37.87], [-3.21, 7.35, 37.76], [-4.9, 3.96, 37.75], [0.97, 3.02, 37.64], [-4.91, 3.93, 35.09], [2.66, 6.38, 34.97], [0.97, 2.99, 34.97], [-3.32, 7.14, 34.86], [0.96, 2.97, 32.3], [-5.02, 3.72, 32.19], [-3.33, 7.11, 32.19], [2.55, 6.17, 32.08], [-3.32, 7.14, 29.51], [0.82, 2.78, 29.4], [2.53, 6.2, 29.45], [-5.12, 3.53, 29.4], [2.66, 6.18, 26.57], [-0.12, 5.19, 26.81], [-1.75, 1.82, 26.24], [0.68, 2.63, 26.47], [-2.19, 5.15, 43.56], [-1.41, 2.46, 43.38], [0.23, 5.76, 43.09], [-0.65, 8.24, 43.21], [0.28, 5.85, 40.54], [-2.31, 4.9, 40.6], [-0.6, 8.33, 40.55], [-1.51, 2.28, 40.44], [-0.61, 8.29, 37.87], [0.18, 5.66, 37.76], [-1.51, 2.27, 37.75], [-2.42, 4.72, 37.64], [-1.52, 2.24, 35.09], [-0.73, 8.08, 34.97], [-2.42, 4.69, 34.97], [0.07, 5.44, 34.86], [-2.43, 4.66, 32.3], [-1.64, 2.03, 32.19], [0.06, 5.42, 32.19], [-0.84, 7.86, 32.08], [0.06, 5.39, 29.52], [-2.52, 4.44, 29.39], [-0.79, 7.84, 29.39], [-1.74, 1.8, 29.2], [-0.83, 7.83, 26.64], [-3.48, 6.91, 26.84], [-5.14, 3.63, 26.9], [-2.79, 4.25, 26.36]], "relaxed_positions_A": [[-1.69, 5.08, 6.84], [-3.39, 3.39, 6.87], [-3.39, 3.39, 9.21], [-1.7, 5.08, 9.22], [-1.69, 5.08, 11.6], [-3.39, 3.39, 11.6], [-3.39, 3.39, 14.0], [-1.69, 5.08, 14.0], [-1.69, 5.08, 16.39], [-3.39, 3.39, 16.39], [-3.39, 3.39, 18.79], [-1.69, 5.08, 18.79], [-1.68, 5.08, 21.17], [-3.35, 3.37, 21.19], [-3.41, 3.47, 23.6], [-1.64, 5.11, 23.44], [-1.69, 8.47, 6.84], [-3.39, 6.78, 6.87], [-3.39, 6.78, 9.21], [-1.7, 8.47, 9.22], [-1.69, 8.47, 11.6], [-3.39, 6.78, 11.6], [-3.39, 6.78, 14.0], [-1.69, 8.47, 14.0], [-1.69, 8.47, 16.39], [-3.39, 6.78, 16.39], [-3.39, 6.78, 18.79], [-1.69, 8.47, 18.79], [-1.69, 8.49, 21.18], [-3.39, 6.78, 21.17], [-3.38, 6.76, 23.5], [-1.72, 8.49, 23.46], [-5.08, 5.08, 6.84], [-3.39, 10.16, 6.87], [-3.39, 10.17, 9.21], [-5.08, 5.08, 9.22], [-5.08, 5.08, 11.6], [-6.78, 3.39, 11.6], [-6.78, 3.39, 14.0], [-5.08, 5.08, 14.0], [-5.08, 5.08, 16.39], [-6.78, 3.39, 16.39], [3.39, 6.78, 18.79], [-5.08, 5.08, 18.79], [-5.09, 5.07, 21.17], [-0.04, 0.02, 21.2], [-3.38, 10.1, 23.61], [-5.08, 5.05, 23.43], [1.7, 5.08, 6.84], [-0.0, 3.39, 6.87], [0.0, 3.39, 9.21], [1.69, 5.08, 9.22], [1.69, 5.08, 11.6], [0.0, 3.39, 11.6], [0.0, 3.39, 14.0], [1.69, 5.08, 14.0], [1.69, 5.08, 16.39], [0.0, 3.39, 16.39], [0.0, 3.39, 18.79], [1.69, 5.08, 18.79], [1.69, 5.09, 21.18], [-0.02, 3.36, 21.19], [0.08, 3.4, 23.62], [1.68, 5.07, 23.47], [-1.69, 1.69, 6.84], [-0.0, 6.78, 6.87], [0.0, 6.78, 9.21], [-1.7, 1.69, 9.22], [-1.69, 1.69, 11.6], [0.0, 6.78, 11.6], [0.0, 6.78, 14.0], [-1.69, 1.69, 14.0], [-1.69, 1.69, 16.39], [0.0, 6.78, 16.39], [0.0, 6.78, 18.79], [-1.69, 1.69, 18.79], [-1.69, 1.7, 21.14], [0.02, 6.82, 21.2], [-0.07, 6.78, 23.59], [-1.73, 1.7, 24.03], [1.21, 3.47, 43.6], [-4.8, 4.18, 43.41], [-3.15, 7.47, 43.13], [2.75, 6.56, 43.25], [-3.1, 7.56, 40.57], [1.08, 3.22, 40.63], [2.79, 6.65, 40.59], [-4.89, 3.99, 40.48], [2.78, 6.62, 37.91], [-3.2, 7.37, 37.79], [-4.9, 3.98, 37.79], [0.98, 3.04, 37.68], [-4.91, 3.95, 35.12], [2.67, 6.4, 35.01], [0.97, 3.01, 35.01], [-3.32, 7.16, 34.89], [0.97, 2.99, 32.34], [-5.02, 3.74, 32.23], [-3.32, 7.13, 32.22], [2.55, 6.19, 32.11], [-3.32, 7.14, 29.55], [0.81, 2.78, 29.41], [2.52, 6.21, 29.45], [-5.13, 3.54, 29.43], [2.63, 6.18, 26.63], [-0.12, 5.19, 26.8], [-1.76, 1.82, 26.23], [0.66, 2.62, 26.51], [-2.18, 5.16, 43.6], [-1.41, 2.48, 43.41], [0.24, 5.77, 43.13], [-0.64, 8.26, 43.25], [0.28, 5.87, 40.57], [-2.31, 4.92, 40.63], [-0.6, 8.34, 40.59], [-1.5, 2.29, 40.48], [-0.61, 8.31, 37.91], [0.19, 5.68, 37.79], [-1.51, 2.29, 37.79], [-2.41, 4.73, 37.68], [-1.52, 2.26, 35.12], [-0.72, 8.1, 35.01], [-2.42, 4.71, 35.01], [0.07, 5.46, 34.89], [-2.42, 4.68, 32.34], [-1.63, 2.05, 32.23], [0.06, 5.43, 32.22], [-0.84, 7.88, 32.11], [0.05, 5.4, 29.55], [-2.53, 4.44, 29.39], [-0.79, 7.85, 29.41], [-1.75, 1.81, 29.3], [-0.84, 7.84, 26.7], [-3.49, 6.9, 26.85], [-5.14, 3.63, 26.91], [-2.79, 4.24, 26.41]], "largest_force_eV_per_A": 0.015}, "run_times": ["structure search with the learned potential PET-MAD and D3 (136 atoms): 146 s on 16 vCPUs (AMD EPYC).", "r²SCAN+rVV10 potentials and edges of a bulk crystal in our DFT code, 2 runs (2 to 4 atoms): 4 s each on 16 vCPUs (AMD EPYC).", "HSE06 band edges of a bulk crystal in our DFT code, 2 runs (2 to 4 atoms): 7 to 9 s each on 16 vCPUs (AMD EPYC).", "r²SCAN+rVV10 relaxation of a slab in our DFT code, 3 runs (56 to 136 atoms): 16 to 268 s each on 16 vCPUs (AMD EPYC).", "r²SCAN+rVV10 single point of a slab in our DFT code, 3 runs (56 to 136 atoms): 41 to 220 s each on 16 vCPUs (AMD EPYC, Intel Xeon)."]}